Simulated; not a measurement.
{"film": "amorphous In–Ga oxide (In:Ga = 3:1)", "defect": "one H in an oxygen vacancy", "series": "Single H atoms in oxygen vacancies in amorphous In–Ga oxide (In:Ga = 3:1), from site to site", "method": "Plane-wave PAW DFT in our DFT code, at the one k-point (¼, ¼, ¼) and at the film's own fixed lattice. r²SCAN found the structures, with the middle of a smooth cutoff at 330 eV in the searches and then at 540 eV. HSE06, DD-PBE0 and HISS are single points at those structures, at 510 eV. DD-PBE0 has 1/ε∞ = 0.255 of exact exchange, by the film's calculated ε∞, and HISS is a double range-separated hybrid. An even number of electrons was relaxed without spin, and then tested for a lower magnetic state in r²SCAN, but in the hybrids only at saddles with a narrow gap. \"HSE06, relaxed\" is no single point, but has each structure converged again in HSE06. At each charge DFT relaxed starting structures about the site, and for a full shell that stayed there a learned potential proposed more. The lowest form at the site was taken, which needn't be the lowest in the cell. Where hops were searched, it then settled, step by step, into any lower minimum that it reaches with its electrons kept, either over less than 0.2 eV or, if that minimum is no hop away, by a way no higher than its lowest hop. Values are for the settled form unless they say otherwise. Only forms with the H on metal were searched, and a hydroxyl beside trapped electrons may lie lower. Further electrons count as the defect's if a metal within 4.2 Å of the H has a good share of them, so their trap may be a new bond beside it. Some starts at −1 moved metals or an O by 1 to 3 Å to make room for one, and how fast such a form arises is unknown. The learned potential followed up only the first round of those starts, and only where that gave a new or lower form. A hop moves an O or H by over 1.5 Å to another site, or changes what an H is bonded to. It keeps any trapped electrons at every minimum and saddle on its way, and in r²SCAN has a barrier back of at least 0.15 eV. Its barrier is r²SCAN's highest saddle over the start, with no zero-point energy or correction for images. Where it has several, those within 0.1 eV of that one were tested too, and some lower ones, as where its prefactor is large. Its rate adds the waiting time over any of them that lengthens the wait by a quarter or more in some method. An untested one may still be the slowest. A rate is along that one way, and counts no time in any minimum but the start. A hop's end may fall further. A single hop may be undone, so these aren't the activation energies of diffusion. Climbing-image nudged elastic bands (NEBs) ran towards the likeliest neighbouring minima. A saddle was sought at each hump, and any that converged was relaxed down both sides, until saddles, or NEBs with no hump, joined the two ends, or a few rounds had run. The lowest hops found are given, with each sort of end in turn. Rates are from harmonic transition-state theory with quantum modes and no thermal expansion, times Skodje and Truhlar's tunnelling factor for a parabolic barrier. A prefactor is one saddle's rate divided by exp(−barrier/kT), so it includes the zero-point energy, which the barrier leaves out. Every method's rate has r²SCAN's prefactor, in which any other mode within 15 cm⁻¹ of zero counts as 15. The modes are the whole cell's, at the lower cutoff. Structures and charges are r²SCAN's. In, Ga and Zn count as bonded to O within 2.65, 2.35 and 2.5 Å, and to H within 2.45, 2.2 and 2.25. A bond to O is broken or made if it passes that by 0.15 Å on both sides. Coordinates are in Å from the O, the vacant site, the H or the middle of two H.", "film's_making": "The film is modelled by 8 cubic, periodic and stoichiometric cells of 180 atoms, with no surface and no hydrogen of their own. A learned potential cooled each from a melt, at 10 K/ps from 1,900 to 700 K, at no pressure. r²SCAN relaxed the cells to zero pressure, though a cube keeps a shear stress of about 1 GPa, and aged them: it put a vacancy (neutral, and +2) or a proton at each O, or a hydride beside each metal atom, relaxed, undid that and relaxed again, and kept any form that was over 0.04 eV lower with no O–O or metal–metal bond. A wider search can still find lower ones. A sputtered or ALD film isn't made so, and its structure may differ.", "known_errors": "At 34 sites r²SCAN's search was repeated with twice the effort and another seed. Of their 50 lowest barriers, 37 stayed within 0.05 eV. The rest moved by a median of 24%, and three several-fold, mostly as the defect began in another form. At the full cutoff and with opposite finite differences, 12 hops' r²SCAN prefactors moved by 0.08 of a decade (root mean square; 20%), but the harmonic approximation itself wasn't tested. Converged again in cells eight times as large, in r²SCAN at the lower cutoff, 61 barriers moved by 0.10 eV (root mean square; 12% of their mean), and most where the defect rearranges the film widely. Nine more had saddles whose filled level lay over r²SCAN's conduction edge or within 0.3 eV of it, and at least four of those ionised. Even with their electrons kept at the defect, the nine fell by 25% on average (17% in HSE06 at those structures), and two by over 75%. At the same structures, 31 r²SCAN barriers differed in VASP by 0.05 eV (root mean square; 6%). Against the RPA at the same structures, 36 barriers of defects with H were on average 12% lower in r²SCAN, and 7 to 8% in HSE06 and DD-PBE0, while HISS's scattered by 12%. For 24 of bare vacancies, the root mean square difference was 5% in HSE06 and DD-PBE0, 10% in r²SCAN and 14% in HISS.", "lab_check": "We found no measured barrier or rate that is known to be this defect's, so these values are unchecked. Models of films' anneals and transistors' drift that were built on like calculations have missed their tests against measurements.", "cell": {"atoms": "In54 Ga18 O108", "side_Å": 13.26, "film's_density_g/cm³": 6.51}, "site": "cell 7, site 162 (In3Ga), an O that was chosen at random, apart from its cell's others", "charges": [{"charge": "+1", "start": {"vacant_O_site_in_the_perfect_film": {"its_metals_(and_how_many_O_each_has)": "Ga at 1.95 Å (6 O), In at 2.14 Å (6 O), In at 2.26 Å (6 O), In at 2.45 Å (6 O)", "Bader_charge_e": -1.33, "electron's_potential_energy_over_the_mean_at_O_eV": 0.04}, "hydrogen_is": "H on metal", "hydrogen": [{"nearest_O_Å": 2.728, "its_metals": "In at 1.86 Å (5 O), In at 2.36 Å (5 O)", "Bader_charge_e": -0.49}]}, "search": "50 relaxations at neighbouring places, 27 NEBs and 38 saddles", "ionising": "It can give electrons to the conduction band, as it becomes a hydroxyl. In r²SCAN the lowest such way found has its top 1.93 eV over the start. That is only an upper bound, and has no rate, since the band lies well over its true edge at this k-point.", "hops": [{"hop": "from H on metal to a hydroxyl", "saddles_on_the_way": 1, "H_moves_Å": [1.74], "film's_change": {"furthest_move": "In by 0.69 Å", "move_over_0.5_Å": "2 In", "bonds_broken": "1 In–O", "bonds_made": "1 In–O"}, "saddle": {"its_unstable_mode_moves_most": "H", "hydrogen": [{"nearest_O_Å": 1.388, "next_O_Å": 2.57, "between_those_O_Å": 2.79, "nearest_O's_metals": "Ga at 1.94 Å (5 O), In at 2.22 Å (5 O), In at 2.24 Å (5 O)", "its_metals": "In at 2.14 Å (4 O), In at 2.33 Å (5 O), In at 2.43 Å (5 O)", "Bader_charge_e": -0.02}], "atoms_within_3.5_Å_of_the_moving_H_xyz": "H 0.00 0.00 0.00; O 0.18 1.37 -0.12; In -0.74 -1.88 0.70; In 0.23 1.00 2.09; In -2.01 1.28 -0.45; Ga 0.30 -0.79 -2.32; O -1.36 0.26 -2.17; In 2.29 -1.53 0.27; O 2.13 -0.08 1.89; O 1.17 -2.18 -1.45; O -1.92 1.32 1.70; O 1.42 0.65 -2.49; Ga 1.18 2.36 -1.46; O -0.25 -0.79 3.15; O 1.12 -2.71 1.58; O -2.03 -2.32 -1.40", "imaginary_wavenumber_cm⁻¹": 1373}, "end": {"hydrogen_is": "a hydroxyl", "hydrogen": [{"nearest_O_Å": 0.971, "next_O_Å": 2.28, "between_those_O_Å": 2.74, "nearest_O's_metals": "Ga at 1.96 Å (5 O), In at 2.34 Å (5 O), In at 2.40 Å (5 O)", "Bader_charge_e": 0.52}], "trapped_electrons": {"of_the_highest_filled_level": "In with 4 O has 23% (and gains 0.78 e)"}}, "end_over_the_start_eV": {"r²SCAN": 0.22, "HSE06": 0.18, "DD-PBE0": 0.22, "HISS": 0.48, "HSE06, relaxed": 0.14}, "barrier_eV": {"r²SCAN": 1.02, "HSE06": 1.07, "DD-PBE0": 1.09, "HISS": 1.35, "HSE06, relaxed": 1.05}, "barrier's_range_across_methods": {"eV": 0.32, "percent_of_their_mean": 29}, "zero-point_change_eV": -0.07, "rates": {"100 °C": {"prefactor_THz": 490.0, "log10_of_the_rate_per_second": {"r²SCAN": 0.9, "HSE06": 0.3, "DD-PBE0": 0.0, "HISS": -3.5, "HSE06, relaxed": 0.5}, "range_in_decades": 4.4, "H's_rate_over_D's": 4.3}, "250 °C": {"prefactor_THz": 140.0, "log10_of_the_rate_per_second": {"r²SCAN": 4.3, "HSE06": 3.9, "DD-PBE0": 3.6, "HISS": 1.2, "HSE06, relaxed": 4.0}, "range_in_decades": 3.1, "H's_rate_over_D's": 2.1}, "400 °C": {"prefactor_THz": 92.0, "log10_of_the_rate_per_second": {"r²SCAN": 6.3, "HSE06": 6.0, "DD-PBE0": 5.8, "HISS": 3.9, "HSE06, relaxed": 6.1}, "range_in_decades": 2.4, "H's_rate_over_D's": 1.8}}}, {"hop": "from H on metal to a hydroxyl", "saddles_on_the_way": 1, "H_moves_Å": [2.36], "film's_change": {"furthest_move": "In by 0.54 Å", "move_over_0.5_Å": "2 In", "bonds_broken": "1 In–O", "bonds_made": "1 In–O"}, "saddle": {"its_unstable_mode_moves_most": "H", "hydrogen": [{"nearest_O_Å": 1.494, "its_metals": "In at 1.85 Å (4 O)", "Bader_charge_e": -0.04}], "atoms_within_3.5_Å_of_the_moving_H_xyz": "H 0.00 0.00 0.00; O -0.86 -0.77 -0.95; In 0.50 -0.42 1.73; O -0.11 1.83 -1.64; Ga 1.55 0.81 -1.79; O 2.42 -0.57 -0.94; In -2.67 -0.49 0.23; O 0.06 -2.56 0.99; O -1.63 -0.50 2.27; In -0.22 -2.73 -1.03; In -0.71 2.84 0.10; In -1.23 0.30 -2.79; O -2.52 1.66 0.68; O 0.89 -0.03 -3.30; O 2.45 -1.17 2.16", "imaginary_wavenumber_cm⁻¹": 1148}, "end": {"hydrogen_is": "a hydroxyl", "hydrogen": [{"nearest_O_Å": 0.974, "next_O_Å": 2.45, "between_those_O_Å": 2.7, "nearest_O's_metals": "In at 2.20 Å (5 O), In at 2.23 Å (6 O), In at 2.29 Å (6 O)", "Bader_charge_e": 0.52}], "trapped_electrons": {"of_the_highest_filled_level": "In with 4 O has 25% (and gains 0.83 e)"}}, "end_over_the_start_eV": {"r²SCAN": 0.14, "HSE06": 0.16, "DD-PBE0": 0.2, "HISS": 0.48, "HSE06, relaxed": 0.15}, "barrier_eV": {"r²SCAN": 1.07, "HSE06": 1.15, "DD-PBE0": 1.17, "HISS": 1.39, "HSE06, relaxed": 1.16}, "barrier's_range_across_methods": {"eV": 0.32, "percent_of_their_mean": 27}, "zero-point_change_eV": -0.05, "rates": {"100 °C": {"prefactor_THz": 140.0, "log10_of_the_rate_per_second": {"r²SCAN": -0.3, "HSE06": -1.4, "DD-PBE0": -1.7, "HISS": -4.6, "HSE06, relaxed": -1.5}, "range_in_decades": 4.3, "H's_rate_over_D's": 2.6}, "250 °C": {"prefactor_THz": 66.0, "log10_of_the_rate_per_second": {"r²SCAN": 3.5, "HSE06": 2.7, "DD-PBE0": 2.5, "HISS": 0.4, "HSE06, relaxed": 2.7}, "range_in_decades": 3.0, "H's_rate_over_D's": 1.8}, "400 °C": {"prefactor_THz": 50.0, "log10_of_the_rate_per_second": {"r²SCAN": 5.7, "HSE06": 5.1, "DD-PBE0": 4.9, "HISS": 3.3, "HSE06, relaxed": 5.0}, "range_in_decades": 2.4, "H's_rate_over_D's": 1.6}}}, {"hop": "H moves among the metals", "saddles_on_the_way": 2, "H_moves_Å": [3.36], "film's_change": {"furthest_move": "O by 1.45 Å", "move_over_0.5_Å": "3 O", "bonds_broken": "2 In–O and 1 Ga–O", "bonds_made": "1 In–O"}, "saddle": {"its_unstable_mode_moves_most": "H", "hydrogen": [{"nearest_O_Å": 2.314, "its_metals": "In at 1.73 Å (4 O), In at 1.95 Å (5 O)", "Bader_charge_e": -0.42}], "atoms_within_3.5_Å_of_the_moving_H_xyz": "H 0.00 0.00 0.00; In 0.36 -1.10 -1.29; In 0.09 0.78 1.78; O 1.62 1.51 0.66; O -1.93 0.76 1.25; O -1.81 -0.70 -1.52; In -2.16 1.38 -0.79; O 2.38 -0.81 -1.30; O -0.45 2.42 -1.42; O 1.59 -0.97 2.16; O 0.28 -2.96 -0.23; In 2.92 -0.15 0.65; O -1.32 -2.17 1.96; In 1.64 2.62 -1.13", "imaginary_wavenumber_cm⁻¹": 87}, "end": {"hydrogen_is": "H on metal", "hydrogen": [{"nearest_O_Å": 2.407, "its_metals": "In at 1.86 Å (5 O), In at 1.90 Å (4 O)", "Bader_charge_e": -0.46}]}, "end_over_the_start_eV": {"r²SCAN": 1.81, "HSE06": 1.75, "DD-PBE0": 1.75, "HISS": 1.7, "HSE06, relaxed": 1.72}, "barrier_eV": {"r²SCAN": 2.16, "HSE06": 2.11, "DD-PBE0": 2.12, "HISS": 2.09, "HSE06, relaxed": 2.11}, "barrier's_range_across_methods": {"eV": 0.07, "percent_of_their_mean": 3}, "zero-point_change_eV": 0.04, "rates": {"100 °C": {"prefactor_THz": 0.94, "log10_of_the_rate_per_second": {"r²SCAN": -17.2, "HSE06": -16.5, "DD-PBE0": -16.6, "HISS": -16.3, "HSE06, relaxed": -16.5}, "range_in_decades": 0.9, "H's_rate_over_D's": 0.8}, "250 °C": {"prefactor_THz": 1.4, "log10_of_the_rate_per_second": {"r²SCAN": -8.7, "HSE06": -8.2, "DD-PBE0": -8.3, "HISS": -8.0, "HSE06, relaxed": -8.2}, "range_in_decades": 0.7, "H's_rate_over_D's": 0.9}, "400 °C": {"prefactor_THz": 1.7, "log10_of_the_rate_per_second": {"r²SCAN": -4.0, "HSE06": -3.6, "DD-PBE0": -3.6, "HISS": -3.5, "HSE06, relaxed": -3.6}, "range_in_decades": 0.5, "H's_rate_over_D's": 1.0}}}]}], "note_on_the_runs": "A run of rough relaxations has up to four, with the time of all and the steps of the longest.", "run_times": ["rough r²SCAN relaxations of a search, in our DFT code, 17 runs (180 atoms): 273 to 762 s each on 8 vCPUs (AMD EPYC, Intel Xeon).", "rough r²SCAN bands, with their saddles and descents, in our DFT code, 27 runs (180 atoms): 189 to 2,286 s each on 8 vCPUs (AMD EPYC, Intel Xeon).", "r²SCAN saddle search and single point, in our DFT code, 4 runs (180 atoms): 453 to 559 s each on 8 vCPUs (Intel Xeon).", "single points in HSE06, DD-PBE0, HISS, with the search for lower states, in our DFT code, 6 runs (180 atoms): 44 to 53 s each on one H100.", "HSE06 saddle search and single point, in our DFT code, 3 runs (180 atoms): 34 to 41 s each on one H100.", "r²SCAN relaxation and single point, in our DFT code, 3 runs (180 atoms): 380 to 453 s each on 8 vCPUs (Intel Xeon).", "HSE06 relaxation and single point, in our DFT code, 3 runs (180 atoms): 25 to 34 s each on one H100.", "the whole cell's rough r²SCAN force constants, by finite differences, in our DFT code, 4 runs (180 atoms): 15,145 to 46,827 s each on 4 vCPUs (AMD EPYC, Intel Xeon)."]}